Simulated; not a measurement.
{"formula": "K3MnN3", "space_group": "C2/m", "property": "orbital make-up of the electronic states", "method": {"name": "r²SCAN, with Löwdin's projections of the states", "program": "our DFT code", "known_error": "In our tests on 61 crystals, our DFT code and VASP agreed within 0.05 eV on a centre and 1 point on a share nine times in ten, but another choice of orbitals often changes a share by 10 to 60% of itself, and typically moves a centre by 0.1 eV, or by 0.3 for an early metal's d and 0.7 for a metal's p."}, "notes": ["Our DFT code projects the states on free atoms' orbitals, made orthogonal by Löwdin's method, and our own script averages over energy, so counts and shares are approximate.", "A shell's centre is the mean energy of the middle 80% of its filled states, over all its element's atoms, and its marks are the means around their 10% and 90% points. Its count includes its share of the bonds, so a formally empty shell has one too.", "What a shell has below the lowest energy that is counted, as in the 2s bands of N, O and F, is left out, so its count can be short.", "Energies are from the valence-band top, and states are counted down to −12 eV, or −17 for K 3p. A shell may have gaps between its marks, so its centre is a mean and needn't be a level. Weight in a distant band can pull a mark far out, and the centre too.", "The shares of the highest filled and the lowest empty state are means over any states that are degenerate with them. Those within 0.3 eV can differ, since a flatter band nearby can outweigh that state.", "The rest of the states lies in shells that aren't named, such as most elements' outer s, or in no orbital, as between the atoms. Most metals' empty p shells aren't projected on, so their neighbours' counts and shares take in part of that weight.", "The remaining notes are on the crystal's structure and ground state.", "The gap in r²SCAN is typically 20 to 30% too narrow, by our tests."], "values": {"filled_shells": {"K 3p": {"electrons_per_atom": 6.0, "centre_eV": -14.4, "lower_mark_eV": -15.1, "upper_mark_eV": -13.7}, "Mn 3d": {"electrons_per_atom": 5.1, "centre_eV": -3.64, "lower_mark_eV": -4.6, "upper_mark_eV": -1.0}, "N 2p": {"electrons_per_atom": 4.2, "centre_eV": -2.53, "lower_mark_eV": -4.2, "upper_mark_eV": -0.6}}, "shares_within_0.3_eV_of_the_valence_band_top_percent": {"Mn 3d": 60, "N 2p": 28, "the rest": 12}, "shares_within_0.3_eV_of_the_conduction_band_bottom_percent": {"Mn 3d": 49, "N 2p": 43, "the rest": 8}, "shares_of_the_highest_filled_state_percent": {"Mn 3d": 59, "N 2p": 30, "the rest": 11}, "shares_of_the_lowest_empty_state_percent": {"Mn 3d": 51, "N 2p": 40, "the rest": 10}}, "structure": {"cell": {"a": 7.202, "b": 11.054, "c": 6.415, "beta": 104.59}, "sites": [["K", "4g", 0, 0.1776, 0], ["K", "4h", 0, 0.2723, 0.5], ["K", "4i", 0.381, 0, 0.1534], ["Mn", "4i", 0.1533, 0, 0.6375], ["N", "4i", 0.0933, 0, 0.3415], ["N", "8j", 0.2324, 0.3768, 0.2516]], "relaxed_in": "r²SCAN", "starting_structure": "a guess, made by putting other elements into another crystal's structure, and relaxing or resizing it with learned potentials"}, "ground_state": {"method": "r²SCAN", "program": "our DFT code", "energy_above_hull_meV_per_atom": 0, "magnetic_order": "none"}, "notes_on_the_results": {"notes": ["The highest energy at which K 3p holds most of the states is −13.69 eV, with no empty range between that and the next filled states."]}, "run_times": {"this_property": ["Our DFT code, r²SCAN single point with density of states (14 atoms, 100 k-points, 900-point k-mesh for the density of states): 41 s on 16 vCPUs (Intel Xeon)."]}}